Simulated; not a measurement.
{"series": "Thermal ALD from Ir(acac)(CO)2 and B2H6", "what_changes": "the film or its face", "about": "These values are gathered from the members' own records, and the series may have further members that aren't given here. A pair of members is compared in the methods that have both. The methods disagree on it if two put it in opposite orders, each by more than any stated margin, and it's otherwise too close to tell if one is within that margin. Signs are counted likewise. A percentage is null where the mean size is within the margin. Agreement between methods doesn't show that they're right.", "quantities": [{"quantity": "the lowest temperature at which the precursor by itself goes on depositing its metal, or a carbide, nitride, oxide or phosphide of it, in K", "methods_and_checks": ["Our own mean-field simulations of thermal ALD on one face of the film, every 25 °C from 50 to 650 °C, with rate constants from plane-wave DFT: rev-vdW-DF2's structures and vibrations, and each functional's single points. Doses are 10 Pa of the precursor for 2 s and 100 Pa of each co-reactant for 10 s. optB88-vdW is close kin to rev-vdW-DF2, and RPBE has no dispersion, which can give a molecule a false barrier to landing. The model has only the film's own surface and buries free carbon only where a quantity says so, so it can miss the decomposition that ends a real window. It assumes that by-products never return, so that an uphill cycle can run, that a dose of Si or B limits itself, and that just one layer of a compound film can react in a cycle, and mixes freely. It also assumes that H and a co-reactant's own species don't crowd the precursor's, though in DFT's layers they do. Many windows rest on that, so a note gives rev-vdW-DF2's value with shared crowding where it differs. Each cycle has its own list of steps, whose choice can change a carbon-bearing precursor's growth hundreds of times, and decide whether there is any. A full layer can jam, since a step's products need their whole size in it, which can give a false lack of growth. Growth can be very sensitive to those sizes: making one residue 7% smaller cut one cycle's a hundredfold, and giving fragments that differ only in H their own sizes, in place of one, moved some onsets by over 200 K, in several functionals alike. Growth counts as the film's where it's near its composition, the precursor doesn't go on depositing with its residues, and no one foreign solid stays favoured, with over one atom a nm² of its foreign elements on the face, through all the doses (in unlimited growth, the precursor's) of the last cycle, or of most of the last ones where they swing. One usually is after some dose, so a real film may be impure. Growth doesn't count as self-limited where a longer dose of the precursor, or of a co-reactant with Al or Zn, was found to raise the deposit steeply, to several layers. All four functionals put every checked deposition from a halide, a carbonyl or RuO4 too far uphill, by about half of its enthalpy's mean size, so a lack of growth, or etching, may be false even where they agree. This model missed our pass mark against published processes (70% of each outcome right, and temperatures within 50 K, better than guessing their median and 75% in order). So did an earlier version, whose cases guided its changes. It ran at its own doses, on flat faces, and is fitted to no case, but wasn't built blind to any. Growth counted, self-limited or not, at any temperature that the paper tried, unless one foreign solid stayed favoured. The figures are rev-vdW-DF2's. Its new cases are too few for a pass. Of 6 processes that grew the metal, it grew it in 3, but all of those are just old cases with one more dose. In 6 that grew an oxide or a nitride, it grew no metal, but nothing else either. For 7 precursors, its temperatures of decomposition were a mean 219 K from the published ones (42% of the absolute temperature; +162 K with its sign), or 120 K (23%; +40 K) if their carbon can become graphite, against 85 K for guessing their median. Many of the published ones are only upper bounds, and one is disputed. On the old cases, which are no test of the changes, it grew the metal in 19 of the 24 that did (RPBE in 4, and rev-vdW-DF2 in 2 if every adsorbate crowds every other), and wrongly in 3 of the 11 that didn't. It was off by 78 K (16%; +58 K) in 18 lowest reported temperatures of growth, against 47 K for guessing, and by 267 K (50%; +255 K) in 8 of decomposition, or 126 K (24%; +37 K) with graphite, against 86 K. Temperatures outside 50 to 650 °C count as those ends, and without graphite 9 of the 15 precursors didn't decompose below 650 °C. Most of the processes that grew the metal burn the ligands of Ru, Rh or Ir, and none confirms the model's growth from a chloride, or of a silicide or an aluminide. The model also missed our pass mark on published processes for Co, Cu, Ni, Pt, W and four nitrides, with no silicide or aluminide among them. They were listed beforehand, but the model was then changed after runs on closely related cycles, and a few weren't calculated. In rev-vdW-DF2 it grew the metal in 13 of 15 that did (7 if every adsorbate crowds every other, and 4 in RPBE), though two of those were only a Cu precursor's own decomposition. The count stayed at 13 until more of nitrogen's steps were added, which made it 14, but that came after these results had been seen, so the gain is no test. It grew the metal in just 2 of 12 more that had been set aside as poorer tests. It grew a conducting nitride in 2 of 10 that did, and only from 450 °C. Of 28 that gave an oxide, another nitride or nothing, it wrongly grew the conductor in 11 (4 with that crowding), and nothing in 14. With O₂ or O₃ as the only co-reactant, all 12 processes of Co, Cu, Ni and W really gave oxides, but it gave the metal in 7. It was off by a mean 122 K (23% of the absolute temperature; +89 K with its sign) in 11 lowest reported temperatures of growth, most of all on the nitrides, against 79 K for guessing their median. In 11 temperatures of decomposition, many only bounds and none on Cu or Ni, it was off by 264 K (51%; +264 K), or 135 K (26%; +84 K) with graphite, against 66 K. Those figures count as 650 °C the 2 that didn't grow below that, and the 7 that didn't decompose (1 with graphite)."], "members": [{"member": "Ir(100)", "note": "No temperature can be given in rev-vdW-DF2, r²SCAN+rVV10, optB88-vdW and RPBE. The precursor's carbon has no sink in the model's main runs, so any that stays shuts the face, and limits the growth by assumption. A lack of deposition by the precursor alone, or a window's upper end, is therefore no sign that it's stable. In the other limit, if its carbon can also become graphite with no barrier, which may be too easy, the precursor alone first goes on depositing at 175 °C in rev-vdW-DF2. Only bare C atoms and chains become graphite, so any other fragments can jam the face, and delay that by over 100 K."}, {"member": "Ir(111)", "note": "No temperature can be given in RPBE. The precursor's carbon has no sink in the model's main runs, so any that stays shuts the face, and limits the growth by assumption. A lack of deposition by the precursor alone, or a window's upper end, is therefore no sign that it's stable. In the other limit, if its carbon can also become graphite with no barrier, which may be too easy, the precursor alone first goes on depositing at 175 °C in rev-vdW-DF2. Only bare C atoms and chains become graphite, so any other fragments can jam the face, and delay that by over 100 K.", "rev-vdW-DF2": 573.0, "r²SCAN+rVV10": 598.0, "optB88-vdW": 573.0}, {"member": "Ir(211)", "note": "No temperature can be given in RPBE. With shared crowding, 648 K. In the model all sites are alike, and each fragment and top has the best place that was found, so on this face every site can act as the step's edge, and the terraces have no paths of their own. As the precursor lands, a ligand already lets go of much of its hold on the metal, so its binding includes that, and its first barriers aren't those of the whole molecule. Whether a search finds such a form is partly chance, and can make similar precursors' binding differ by over 2 eV. The precursor's carbon has no sink in the model's main runs, so any that stays shuts the face, and limits the growth by assumption. A lack of deposition by the precursor alone, or a window's upper end, is therefore no sign that it's stable. In the other limit, if its carbon can also become graphite with no barrier, which may be too easy, the precursor alone first goes on depositing at 200 °C in rev-vdW-DF2. Only bare C atoms and chains become graphite, so any other fragments can jam the face, and delay that by over 100 K.", "rev-vdW-DF2": 898.0, "r²SCAN+rVV10": 823.0, "optB88-vdW": 523.0}], "agreement": {"margin": 25.0, "all methods": {"on_each_member's_sign": {"agree": 2, "disagree": 0}, "on_each_pair's_order": {"agree": 0, "disagree": 1}}, "r²SCAN+rVV10 against rev-vdW-DF2": {"on_each_member's_sign": {"agree": 2, "disagree": 0}, "on_each_pair's_order": {"agree": 1, "disagree": 0}, "mean_difference": -25.0, "mean_absolute_difference_as_percent_of_the_mean_size": 6.8, "mean_absolute_difference_in_changes_between_members_as_percent_of_their_mean_size": 30.8}, "optB88-vdW against rev-vdW-DF2": {"on_each_member's_sign": {"agree": 2, "disagree": 0}, "on_each_pair's_order": {"agree": 0, "disagree": 1}, "mean_difference": -188.0, "mean_absolute_difference_as_percent_of_the_mean_size": 25.5, "mean_absolute_difference_in_changes_between_members_as_percent_of_their_mean_size": 115.4}}}, {"quantity": "the lowest temperature at which one dose of the precursor by itself leaves a C atom a nm² in broken ligands, in K", "methods_and_checks": ["Our own mean-field simulations of thermal ALD on one face of the film, every 25 °C from 50 to 650 °C, with rate constants from plane-wave DFT: rev-vdW-DF2's structures and vibrations, and each functional's single points. Doses are 10 Pa of the precursor for 2 s and 100 Pa of each co-reactant for 10 s. optB88-vdW is close kin to rev-vdW-DF2, and RPBE has no dispersion, which can give a molecule a false barrier to landing. The model has only the film's own surface and buries free carbon only where a quantity says so, so it can miss the decomposition that ends a real window. It assumes that by-products never return, so that an uphill cycle can run, that a dose of Si or B limits itself, and that just one layer of a compound film can react in a cycle, and mixes freely. It also assumes that H and a co-reactant's own species don't crowd the precursor's, though in DFT's layers they do. Many windows rest on that, so a note gives rev-vdW-DF2's value with shared crowding where it differs. Each cycle has its own list of steps, whose choice can change a carbon-bearing precursor's growth hundreds of times, and decide whether there is any. A full layer can jam, since a step's products need their whole size in it, which can give a false lack of growth. Growth can be very sensitive to those sizes: making one residue 7% smaller cut one cycle's a hundredfold, and giving fragments that differ only in H their own sizes, in place of one, moved some onsets by over 200 K, in several functionals alike. Growth counts as the film's where it's near its composition, the precursor doesn't go on depositing with its residues, and no one foreign solid stays favoured, with over one atom a nm² of its foreign elements on the face, through all the doses (in unlimited growth, the precursor's) of the last cycle, or of most of the last ones where they swing. One usually is after some dose, so a real film may be impure. Growth doesn't count as self-limited where a longer dose of the precursor, or of a co-reactant with Al or Zn, was found to raise the deposit steeply, to several layers. All four functionals put every checked deposition from a halide, a carbonyl or RuO4 too far uphill, by about half of its enthalpy's mean size, so a lack of growth, or etching, may be false even where they agree. This model missed our pass mark against published processes (70% of each outcome right, and temperatures within 50 K, better than guessing their median and 75% in order). So did an earlier version, whose cases guided its changes. It ran at its own doses, on flat faces, and is fitted to no case, but wasn't built blind to any. Growth counted, self-limited or not, at any temperature that the paper tried, unless one foreign solid stayed favoured. The figures are rev-vdW-DF2's. Its new cases are too few for a pass. Of 6 processes that grew the metal, it grew it in 3, but all of those are just old cases with one more dose. In 6 that grew an oxide or a nitride, it grew no metal, but nothing else either. For 7 precursors, its temperatures of decomposition were a mean 219 K from the published ones (42% of the absolute temperature; +162 K with its sign), or 120 K (23%; +40 K) if their carbon can become graphite, against 85 K for guessing their median. Many of the published ones are only upper bounds, and one is disputed. On the old cases, which are no test of the changes, it grew the metal in 19 of the 24 that did (RPBE in 4, and rev-vdW-DF2 in 2 if every adsorbate crowds every other), and wrongly in 3 of the 11 that didn't. It was off by 78 K (16%; +58 K) in 18 lowest reported temperatures of growth, against 47 K for guessing, and by 267 K (50%; +255 K) in 8 of decomposition, or 126 K (24%; +37 K) with graphite, against 86 K. Temperatures outside 50 to 650 °C count as those ends, and without graphite 9 of the 15 precursors didn't decompose below 650 °C. Most of the processes that grew the metal burn the ligands of Ru, Rh or Ir, and none confirms the model's growth from a chloride, or of a silicide or an aluminide. The model also missed our pass mark on published processes for Co, Cu, Ni, Pt, W and four nitrides, with no silicide or aluminide among them. They were listed beforehand, but the model was then changed after runs on closely related cycles, and a few weren't calculated. In rev-vdW-DF2 it grew the metal in 13 of 15 that did (7 if every adsorbate crowds every other, and 4 in RPBE), though two of those were only a Cu precursor's own decomposition. The count stayed at 13 until more of nitrogen's steps were added, which made it 14, but that came after these results had been seen, so the gain is no test. It grew the metal in just 2 of 12 more that had been set aside as poorer tests. It grew a conducting nitride in 2 of 10 that did, and only from 450 °C. Of 28 that gave an oxide, another nitride or nothing, it wrongly grew the conductor in 11 (4 with that crowding), and nothing in 14. With O₂ or O₃ as the only co-reactant, all 12 processes of Co, Cu, Ni and W really gave oxides, but it gave the metal in 7. It was off by a mean 122 K (23% of the absolute temperature; +89 K with its sign) in 11 lowest reported temperatures of growth, most of all on the nitrides, against 79 K for guessing their median. In 11 temperatures of decomposition, many only bounds and none on Cu or Ni, it was off by 264 K (51%; +264 K), or 135 K (26%; +84 K) with graphite, against 66 K. Those figures count as 650 °C the 2 that didn't grow below that, and the 7 that didn't decompose (1 with graphite)."], "members": [{"member": "Ir(100)", "note": "Perhaps lower in rev-vdW-DF2, r²SCAN+rVV10, optB88-vdW and RPBE. The precursor's carbon has no sink in the model's main runs, so any that stays shuts the face, and limits the growth by assumption. A lack of deposition by the precursor alone, or a window's upper end, is therefore no sign that it's stable. In the other limit, if its carbon can also become graphite with no barrier, which may be too easy, the precursor alone first goes on depositing at 175 °C in rev-vdW-DF2. Only bare C atoms and chains become graphite, so any other fragments can jam the face, and delay that by over 100 K.", "rev-vdW-DF2": 323.0, "r²SCAN+rVV10": 323.0, "optB88-vdW": 323.0, "RPBE": 323.0}, {"member": "Ir(111)", "note": "None up to 923 K in RPBE. Perhaps lower in rev-vdW-DF2, r²SCAN+rVV10 and optB88-vdW. The precursor's carbon has no sink in the model's main runs, so any that stays shuts the face, and limits the growth by assumption. A lack of deposition by the precursor alone, or a window's upper end, is therefore no sign that it's stable. In the other limit, if its carbon can also become graphite with no barrier, which may be too easy, the precursor alone first goes on depositing at 175 °C in rev-vdW-DF2. Only bare C atoms and chains become graphite, so any other fragments can jam the face, and delay that by over 100 K.", "rev-vdW-DF2": 323.0, "r²SCAN+rVV10": 323.0, "optB88-vdW": 323.0}, {"member": "Ir(211)", "note": "Perhaps lower in rev-vdW-DF2, r²SCAN+rVV10, optB88-vdW and RPBE. In the model all sites are alike, and each fragment and top has the best place that was found, so on this face every site can act as the step's edge, and the terraces have no paths of their own. As the precursor lands, a ligand already lets go of much of its hold on the metal, so its binding includes that, and its first barriers aren't those of the whole molecule. Whether a search finds such a form is partly chance, and can make similar precursors' binding differ by over 2 eV. The precursor's carbon has no sink in the model's main runs, so any that stays shuts the face, and limits the growth by assumption. A lack of deposition by the precursor alone, or a window's upper end, is therefore no sign that it's stable. In the other limit, if its carbon can also become graphite with no barrier, which may be too easy, the precursor alone first goes on depositing at 200 °C in rev-vdW-DF2. Only bare C atoms and chains become graphite, so any other fragments can jam the face, and delay that by over 100 K.", "rev-vdW-DF2": 323.0, "r²SCAN+rVV10": 323.0, "optB88-vdW": 323.0, "RPBE": 323.0}], "agreement": {"margin": 25.0, "all methods but RPBE": {"on_each_member's_sign": {"agree": 3, "disagree": 0}, "on_each_pair's_order": {"agree": 0, "disagree": 0, "too_close_to_tell": 3}}, "all methods": {"on_each_member's_sign": {"agree": 3, "disagree": 0}, "on_each_pair's_order": {"agree": 0, "disagree": 0, "too_close_to_tell": 3}}, "r²SCAN+rVV10 against rev-vdW-DF2": {"on_each_member's_sign": {"agree": 3, "disagree": 0}, "on_each_pair's_order": {"agree": 0, "disagree": 0, "too_close_to_tell": 3}, "mean_difference": 0.0, "mean_absolute_difference_as_percent_of_the_mean_size": 0.0, "mean_absolute_difference_in_changes_between_members_as_percent_of_their_mean_size": null}, "optB88-vdW against rev-vdW-DF2": {"on_each_member's_sign": {"agree": 3, "disagree": 0}, "on_each_pair's_order": {"agree": 0, "disagree": 0, "too_close_to_tell": 3}, "mean_difference": 0.0, "mean_absolute_difference_as_percent_of_the_mean_size": 0.0, "mean_absolute_difference_in_changes_between_members_as_percent_of_their_mean_size": null}, "RPBE against rev-vdW-DF2": {"on_each_member's_sign": {"agree": 2, "disagree": 0}, "on_each_pair's_order": {"agree": 0, "disagree": 0, "too_close_to_tell": 1}, "mean_difference": 0.0, "mean_absolute_difference_as_percent_of_the_mean_size": 0.0, "mean_absolute_difference_in_changes_between_members_as_percent_of_their_mean_size": null}}}, {"quantity": "the lowest temperature at which the precursor by itself goes on depositing if its carbon can also become graphite with no barrier, in K", "methods_and_checks": ["Our own mean-field simulations of thermal ALD on one face of the film, every 25 °C from 50 to 650 °C, with rate constants from plane-wave DFT: rev-vdW-DF2's structures and vibrations, and each functional's single points. Doses are 10 Pa of the precursor for 2 s and 100 Pa of each co-reactant for 10 s. optB88-vdW is close kin to rev-vdW-DF2, and RPBE has no dispersion, which can give a molecule a false barrier to landing. The model has only the film's own surface and buries free carbon only where a quantity says so, so it can miss the decomposition that ends a real window. It assumes that by-products never return, so that an uphill cycle can run, that a dose of Si or B limits itself, and that just one layer of a compound film can react in a cycle, and mixes freely. It also assumes that H and a co-reactant's own species don't crowd the precursor's, though in DFT's layers they do. Many windows rest on that, so a note gives rev-vdW-DF2's value with shared crowding where it differs. Each cycle has its own list of steps, whose choice can change a carbon-bearing precursor's growth hundreds of times, and decide whether there is any. A full layer can jam, since a step's products need their whole size in it, which can give a false lack of growth. Growth can be very sensitive to those sizes: making one residue 7% smaller cut one cycle's a hundredfold, and giving fragments that differ only in H their own sizes, in place of one, moved some onsets by over 200 K, in several functionals alike. Growth counts as the film's where it's near its composition, the precursor doesn't go on depositing with its residues, and no one foreign solid stays favoured, with over one atom a nm² of its foreign elements on the face, through all the doses (in unlimited growth, the precursor's) of the last cycle, or of most of the last ones where they swing. One usually is after some dose, so a real film may be impure. Growth doesn't count as self-limited where a longer dose of the precursor, or of a co-reactant with Al or Zn, was found to raise the deposit steeply, to several layers. All four functionals put every checked deposition from a halide, a carbonyl or RuO4 too far uphill, by about half of its enthalpy's mean size, so a lack of growth, or etching, may be false even where they agree. This model missed our pass mark against published processes (70% of each outcome right, and temperatures within 50 K, better than guessing their median and 75% in order). So did an earlier version, whose cases guided its changes. It ran at its own doses, on flat faces, and is fitted to no case, but wasn't built blind to any. Growth counted, self-limited or not, at any temperature that the paper tried, unless one foreign solid stayed favoured. The figures are rev-vdW-DF2's. Its new cases are too few for a pass. Of 6 processes that grew the metal, it grew it in 3, but all of those are just old cases with one more dose. In 6 that grew an oxide or a nitride, it grew no metal, but nothing else either. For 7 precursors, its temperatures of decomposition were a mean 219 K from the published ones (42% of the absolute temperature; +162 K with its sign), or 120 K (23%; +40 K) if their carbon can become graphite, against 85 K for guessing their median. Many of the published ones are only upper bounds, and one is disputed. On the old cases, which are no test of the changes, it grew the metal in 19 of the 24 that did (RPBE in 4, and rev-vdW-DF2 in 2 if every adsorbate crowds every other), and wrongly in 3 of the 11 that didn't. It was off by 78 K (16%; +58 K) in 18 lowest reported temperatures of growth, against 47 K for guessing, and by 267 K (50%; +255 K) in 8 of decomposition, or 126 K (24%; +37 K) with graphite, against 86 K. Temperatures outside 50 to 650 °C count as those ends, and without graphite 9 of the 15 precursors didn't decompose below 650 °C. Most of the processes that grew the metal burn the ligands of Ru, Rh or Ir, and none confirms the model's growth from a chloride, or of a silicide or an aluminide. The model also missed our pass mark on published processes for Co, Cu, Ni, Pt, W and four nitrides, with no silicide or aluminide among them. They were listed beforehand, but the model was then changed after runs on closely related cycles, and a few weren't calculated. In rev-vdW-DF2 it grew the metal in 13 of 15 that did (7 if every adsorbate crowds every other, and 4 in RPBE), though two of those were only a Cu precursor's own decomposition. The count stayed at 13 until more of nitrogen's steps were added, which made it 14, but that came after these results had been seen, so the gain is no test. It grew the metal in just 2 of 12 more that had been set aside as poorer tests. It grew a conducting nitride in 2 of 10 that did, and only from 450 °C. Of 28 that gave an oxide, another nitride or nothing, it wrongly grew the conductor in 11 (4 with that crowding), and nothing in 14. With O₂ or O₃ as the only co-reactant, all 12 processes of Co, Cu, Ni and W really gave oxides, but it gave the metal in 7. It was off by a mean 122 K (23% of the absolute temperature; +89 K with its sign) in 11 lowest reported temperatures of growth, most of all on the nitrides, against 79 K for guessing their median. In 11 temperatures of decomposition, many only bounds and none on Cu or Ni, it was off by 264 K (51%; +264 K), or 135 K (26%; +84 K) with graphite, against 66 K. Those figures count as 650 °C the 2 that didn't grow below that, and the 7 that didn't decompose (1 with graphite)."], "members": [{"member": "Ir(100)", "note": "With shared crowding, 473 K. The precursor's carbon has no sink in the model's main runs, so any that stays shuts the face, and limits the growth by assumption. A lack of deposition by the precursor alone, or a window's upper end, is therefore no sign that it's stable. In the other limit, if its carbon can also become graphite with no barrier, which may be too easy, the precursor alone first goes on depositing at 175 °C in rev-vdW-DF2. Only bare C atoms and chains become graphite, so any other fragments can jam the face, and delay that by over 100 K.", "rev-vdW-DF2": 448.0, "r²SCAN+rVV10": 448.0, "optB88-vdW": 473.0, "RPBE": 448.0}, {"member": "Ir(111)", "note": "The precursor's carbon has no sink in the model's main runs, so any that stays shuts the face, and limits the growth by assumption. A lack of deposition by the precursor alone, or a window's upper end, is therefore no sign that it's stable. In the other limit, if its carbon can also become graphite with no barrier, which may be too easy, the precursor alone first goes on depositing at 175 °C in rev-vdW-DF2. Only bare C atoms and chains become graphite, so any other fragments can jam the face, and delay that by over 100 K.", "rev-vdW-DF2": 448.0, "r²SCAN+rVV10": 473.0, "optB88-vdW": 448.0, "RPBE": 523.0}, {"member": "Ir(211)", "note": "In the model all sites are alike, and each fragment and top has the best place that was found, so on this face every site can act as the step's edge, and the terraces have no paths of their own. As the precursor lands, a ligand already lets go of much of its hold on the metal, so its binding includes that, and its first barriers aren't those of the whole molecule. Whether a search finds such a form is partly chance, and can make similar precursors' binding differ by over 2 eV. The precursor's carbon has no sink in the model's main runs, so any that stays shuts the face, and limits the growth by assumption. A lack of deposition by the precursor alone, or a window's upper end, is therefore no sign that it's stable. In the other limit, if its carbon can also become graphite with no barrier, which may be too easy, the precursor alone first goes on depositing at 200 °C in rev-vdW-DF2. Only bare C atoms and chains become graphite, so any other fragments can jam the face, and delay that by over 100 K.", "rev-vdW-DF2": 473.0, "r²SCAN+rVV10": 498.0, "optB88-vdW": 498.0, "RPBE": 448.0}], "agreement": {"margin": 25.0, "all methods but RPBE": {"on_each_member's_sign": {"agree": 3, "disagree": 0}, "on_each_pair's_order": {"agree": 0, "disagree": 0, "too_close_to_tell": 3}}, "all methods": {"on_each_member's_sign": {"agree": 3, "disagree": 0}, "on_each_pair's_order": {"agree": 0, "disagree": 1, "too_close_to_tell": 2}}, "r²SCAN+rVV10 against rev-vdW-DF2": {"on_each_member's_sign": {"agree": 3, "disagree": 0}, "on_each_pair's_order": {"agree": 0, "disagree": 0, "too_close_to_tell": 3}, "mean_difference": 16.7, "mean_absolute_difference_as_percent_of_the_mean_size": 3.7, "mean_absolute_difference_in_changes_between_members_as_percent_of_their_mean_size": null}, "optB88-vdW against rev-vdW-DF2": {"on_each_member's_sign": {"agree": 3, "disagree": 0}, "on_each_pair's_order": {"agree": 0, "disagree": 0, "too_close_to_tell": 3}, "mean_difference": 16.7, "mean_absolute_difference_as_percent_of_the_mean_size": 3.7, "mean_absolute_difference_in_changes_between_members_as_percent_of_their_mean_size": null}, "RPBE against rev-vdW-DF2": {"on_each_member's_sign": {"agree": 3, "disagree": 0}, "on_each_pair's_order": {"agree": 0, "disagree": 0, "too_close_to_tell": 3}, "mean_difference": 16.7, "mean_absolute_difference_as_percent_of_the_mean_size": 7.3, "mean_absolute_difference_in_changes_between_members_as_percent_of_their_mean_size": null}}}, {"quantity": "the width of the film's window of self-limited growth up to 400 °C, in K (25 for each temperature in it)", "methods_and_checks": ["Our own mean-field simulations of thermal ALD on one face of the film, every 25 °C from 50 to 650 °C, with rate constants from plane-wave DFT: rev-vdW-DF2's structures and vibrations, and each functional's single points. Doses are 10 Pa of the precursor for 2 s and 100 Pa of each co-reactant for 10 s. optB88-vdW is close kin to rev-vdW-DF2, and RPBE has no dispersion, which can give a molecule a false barrier to landing. The model has only the film's own surface and buries free carbon only where a quantity says so, so it can miss the decomposition that ends a real window. It assumes that by-products never return, so that an uphill cycle can run, that a dose of Si or B limits itself, and that just one layer of a compound film can react in a cycle, and mixes freely. It also assumes that H and a co-reactant's own species don't crowd the precursor's, though in DFT's layers they do. Many windows rest on that, so a note gives rev-vdW-DF2's value with shared crowding where it differs. Each cycle has its own list of steps, whose choice can change a carbon-bearing precursor's growth hundreds of times, and decide whether there is any. A full layer can jam, since a step's products need their whole size in it, which can give a false lack of growth. Growth can be very sensitive to those sizes: making one residue 7% smaller cut one cycle's a hundredfold, and giving fragments that differ only in H their own sizes, in place of one, moved some onsets by over 200 K, in several functionals alike. Growth counts as the film's where it's near its composition, the precursor doesn't go on depositing with its residues, and no one foreign solid stays favoured, with over one atom a nm² of its foreign elements on the face, through all the doses (in unlimited growth, the precursor's) of the last cycle, or of most of the last ones where they swing. One usually is after some dose, so a real film may be impure. Growth doesn't count as self-limited where a longer dose of the precursor, or of a co-reactant with Al or Zn, was found to raise the deposit steeply, to several layers. All four functionals put every checked deposition from a halide, a carbonyl or RuO4 too far uphill, by about half of its enthalpy's mean size, so a lack of growth, or etching, may be false even where they agree. This model missed our pass mark against published processes (70% of each outcome right, and temperatures within 50 K, better than guessing their median and 75% in order). So did an earlier version, whose cases guided its changes. It ran at its own doses, on flat faces, and is fitted to no case, but wasn't built blind to any. Growth counted, self-limited or not, at any temperature that the paper tried, unless one foreign solid stayed favoured. The figures are rev-vdW-DF2's. Its new cases are too few for a pass. Of 6 processes that grew the metal, it grew it in 3, but all of those are just old cases with one more dose. In 6 that grew an oxide or a nitride, it grew no metal, but nothing else either. For 7 precursors, its temperatures of decomposition were a mean 219 K from the published ones (42% of the absolute temperature; +162 K with its sign), or 120 K (23%; +40 K) if their carbon can become graphite, against 85 K for guessing their median. Many of the published ones are only upper bounds, and one is disputed. On the old cases, which are no test of the changes, it grew the metal in 19 of the 24 that did (RPBE in 4, and rev-vdW-DF2 in 2 if every adsorbate crowds every other), and wrongly in 3 of the 11 that didn't. It was off by 78 K (16%; +58 K) in 18 lowest reported temperatures of growth, against 47 K for guessing, and by 267 K (50%; +255 K) in 8 of decomposition, or 126 K (24%; +37 K) with graphite, against 86 K. Temperatures outside 50 to 650 °C count as those ends, and without graphite 9 of the 15 precursors didn't decompose below 650 °C. Most of the processes that grew the metal burn the ligands of Ru, Rh or Ir, and none confirms the model's growth from a chloride, or of a silicide or an aluminide. The model also missed our pass mark on published processes for Co, Cu, Ni, Pt, W and four nitrides, with no silicide or aluminide among them. They were listed beforehand, but the model was then changed after runs on closely related cycles, and a few weren't calculated. In rev-vdW-DF2 it grew the metal in 13 of 15 that did (7 if every adsorbate crowds every other, and 4 in RPBE), though two of those were only a Cu precursor's own decomposition. The count stayed at 13 until more of nitrogen's steps were added, which made it 14, but that came after these results had been seen, so the gain is no test. It grew the metal in just 2 of 12 more that had been set aside as poorer tests. It grew a conducting nitride in 2 of 10 that did, and only from 450 °C. Of 28 that gave an oxide, another nitride or nothing, it wrongly grew the conductor in 11 (4 with that crowding), and nothing in 14. With O₂ or O₃ as the only co-reactant, all 12 processes of Co, Cu, Ni and W really gave oxides, but it gave the metal in 7. It was off by a mean 122 K (23% of the absolute temperature; +89 K with its sign) in 11 lowest reported temperatures of growth, most of all on the nitrides, against 79 K for guessing their median. In 11 temperatures of decomposition, many only bounds and none on Cu or Ni, it was off by 264 K (51%; +264 K), or 135 K (26%; +84 K) with graphite, against 66 K. Those figures count as 650 °C the 2 that didn't grow below that, and the 7 that didn't decompose (1 with graphite)."], "members": [{"member": "Ir(100)", "note": "The precursor's carbon has no sink in the model's main runs, so any that stays shuts the face, and limits the growth by assumption. A lack of deposition by the precursor alone, or a window's upper end, is therefore no sign that it's stable. In the other limit, if its carbon can also become graphite with no barrier, which may be too easy, the precursor alone first goes on depositing at 175 °C in rev-vdW-DF2. Only bare C atoms and chains become graphite, so any other fragments can jam the face, and delay that by over 100 K. Near or below the simulated amounts of B*, DFT's layers rebuild the face or react, so their saturation is unsure, and a real face may go on reacting.", "rev-vdW-DF2": 0.0, "r²SCAN+rVV10": 0.0, "optB88-vdW": 0.0, "RPBE": 0.0}, {"member": "Ir(111)", "note": "The precursor's carbon has no sink in the model's main runs, so any that stays shuts the face, and limits the growth by assumption. A lack of deposition by the precursor alone, or a window's upper end, is therefore no sign that it's stable. In the other limit, if its carbon can also become graphite with no barrier, which may be too easy, the precursor alone first goes on depositing at 175 °C in rev-vdW-DF2. Only bare C atoms and chains become graphite, so any other fragments can jam the face, and delay that by over 100 K. Near or below the simulated amounts of B*, DFT's layers rebuild the face or react, so their saturation is unsure, and a real face may go on reacting.", "rev-vdW-DF2": 0.0, "r²SCAN+rVV10": 0.0, "optB88-vdW": 0.0, "RPBE": 0.0}, {"member": "Ir(211)", "note": "In the model all sites are alike, and each fragment and top has the best place that was found, so on this face every site can act as the step's edge, and the terraces have no paths of their own. As the precursor lands, a ligand already lets go of much of its hold on the metal, so its binding includes that, and its first barriers aren't those of the whole molecule. Whether a search finds such a form is partly chance, and can make similar precursors' binding differ by over 2 eV. The precursor's carbon has no sink in the model's main runs, so any that stays shuts the face, and limits the growth by assumption. A lack of deposition by the precursor alone, or a window's upper end, is therefore no sign that it's stable. In the other limit, if its carbon can also become graphite with no barrier, which may be too easy, the precursor alone first goes on depositing at 200 °C in rev-vdW-DF2. Only bare C atoms and chains become graphite, so any other fragments can jam the face, and delay that by over 100 K. Near or below the simulated amounts of B*, DFT's layers rebuild the face or react, so their saturation is unsure, and a real face may go on reacting.", "rev-vdW-DF2": 0.0, "r²SCAN+rVV10": 0.0, "optB88-vdW": 0.0, "RPBE": 0.0}], "agreement": {"margin": 25.0, "all methods but RPBE": {"on_each_member's_sign": {"agree": 0, "disagree": 0, "too_close_to_tell": 3}, "on_each_pair's_order": {"agree": 0, "disagree": 0, "too_close_to_tell": 3}}, "all methods": {"on_each_member's_sign": {"agree": 0, "disagree": 0, "too_close_to_tell": 3}, "on_each_pair's_order": {"agree": 0, "disagree": 0, "too_close_to_tell": 3}}, "r²SCAN+rVV10 against rev-vdW-DF2": {"on_each_member's_sign": {"agree": 0, "disagree": 0, "too_close_to_tell": 3}, "on_each_pair's_order": {"agree": 0, "disagree": 0, "too_close_to_tell": 3}, "mean_difference": 0.0, "mean_absolute_difference_as_percent_of_the_mean_size": null, "mean_absolute_difference_in_changes_between_members_as_percent_of_their_mean_size": null}, "optB88-vdW against rev-vdW-DF2": {"on_each_member's_sign": {"agree": 0, "disagree": 0, "too_close_to_tell": 3}, "on_each_pair's_order": {"agree": 0, "disagree": 0, "too_close_to_tell": 3}, "mean_difference": 0.0, "mean_absolute_difference_as_percent_of_the_mean_size": null, "mean_absolute_difference_in_changes_between_members_as_percent_of_their_mean_size": null}, "RPBE against rev-vdW-DF2": {"on_each_member's_sign": {"agree": 0, "disagree": 0, "too_close_to_tell": 3}, "on_each_pair's_order": {"agree": 0, "disagree": 0, "too_close_to_tell": 3}, "mean_difference": 0.0, "mean_absolute_difference_as_percent_of_the_mean_size": null, "mean_absolute_difference_in_changes_between_members_as_percent_of_their_mean_size": null}}}]}